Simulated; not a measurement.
{"material": "P-31c Ti₆O(10-10) on P6₃mc GaN(10-10)", "family": "metals on semiconductors and insulators", "design": {"substrate": "GaN", "film": "Ti6O", "fit": 1}, "method": "One abrupt interface between two stoichiometric slabs in vacuum, at 0 K, with the film strained to the substrate. Indices are on the axes of each space group's standard setting. Each crystal was relaxed beforehand in r²SCAN+rVV10 in VASP. The learned potential PET-MAD ranked its faces and endings, and with D3 chose the arrangement, and but for magnetic metals and some other magnets set the film's thinning and inner displacements and each slab's far face, which DFT holds as they are. r²SCAN+rVV10 in our DFT code (PAW, 480 eV, dipole correction) relaxed up to 6 Å on each side of the interface, and the same atoms of each slab alone, for up to three pairs of endings. The values are those of the pair with the highest work of separation less the cost of its two cuts, which is the potential's less what the bare slabs gain in DFT. Band edges are those of the unstrained bulk crystals in HSE06, plus any spin–orbit shift from r²SCAN in VASP, lined up by the atoms' potentials in each slab's middle, and followed to the interface along any field there.", "check_against_measurements": {"summary": "The barriers were compared with published measurements on 249 pairs, whatever face was measured and with a pair's two barriers related by its measured gap, and were 0.45 eV off for electrons and 0.53 for holes (root mean square), with the largest misses on wide gaps. Their differences between two substrates under one metal beat predicting none, though for electrons only narrowly without the gaps of over 5 eV, but those between two metals on one substrate didn't: they were 0.44 eV off against 0.38, though 70% of those measured at 0.2 eV or more had the right sign. The works were compared with those of 62 pairs, mostly from liquid drops on ceramics or glass and then raised by 28% (the median by which the solid metals' calculated surface energies exceed their liquids' measured surface tensions), and were 0.76 J/m² too high on average, most of all on nitrides, SiC and diamond, and their differences were worse than predicting none (1.04 against 0.54 J/m²). The dipole is unchecked. Where two metals' barriers were calculated to differ by 0.65 eV or more, the measured difference was typically a third of that, so a ranking of metals is the calculation's, and may not hold in real contacts. The 25 electron barriers that were calculated at 0.6 eV or less, with 1.5 eV or more for holes, were 0.5 eV too low on average. About a fifth of the library was added after this comparison: most of its magnets, ordered alloys and semimetals, every crystal of over 24 atoms, and those with Pr, Nd or a noble gas. Eleven electron barriers with those metals, seven of them Cr's, were then 0.77 eV off, or 0.43 without Cr on BN, which was 2.2 eV too low. Three more were stopped unfinished.", "properties": {"electron barrier": {"bar": "missed, with an error in a change of substrate of 0.63 eV, against a bar of 0.40 and 1.31 for predicting no change", "least_change_taken_as_resolved": "0.65 eV"}, "hole barrier": {"bar": "missed, with an error in a change of substrate of 0.80 eV, against a bar of 0.40 and 1.71 for predicting no change", "least_change_taken_as_resolved": "0.8 eV"}}, "failed": {"a barrier's change between two metals on one substrate": "an error of 0.44 eV, against a bar of 0.40 and 0.38 for predicting no change", "work of separation": "an error in a change of 1.04 J/m², against a bar of 0.45 and 0.54 for predicting no change"}}, "known_limit": "Against measurements of liquid metals on crystals with a gap, this method's works of separation did worse than predicting no change. They are those of ideal, clean faces, and can be many times the measured ones, above all on diamond, SiC and nitrides.", "warnings": ["Nothing tests how far the two crystals would react in time, or whether this interface could be grown. Other faces, endings or oxygen contents can give very different values."], "substrate": {"formula": "GaN", "space_group": "P6_3mc", "lattice_lengths_A": [3.182, 3.182, 5.183], "face": "(10-10)", "cells_in_the_ending": 1, "outer_planes_before_relaxing": "GaN, GaN at 0.9 Å, GaN at 2.8 Å", "on_the_relaxed_bare_face": "each element's outermost atom lies at a depth of 0.0 Å for N and 0.2 Å for Ga", "hse06_gap_eV": 3.2, "r2scan_rvv10_gap_without_spin_orbit_coupling_eV": 2.32, "spin_orbit_coupling_included": true, "bare_ionisation_energy_eV": 6.54, "bare_electron_affinity_eV": 3.34}, "film": {"formula": "Ti6O", "space_group": "P-31c", "lattice_lengths_A": [5.097, 5.097, 9.437], "face": "(10-10)", "cells_in_the_ending": 1, "outer_planes_before_relaxing": "Ti₄, Ti₄O at 1.5 Å, Ti₄O at 3.0 Å", "on_the_relaxed_bare_face": "each element's outermost atom lies at a depth of 0.0 Å for Ti and 1.3 Å for O", "note": "The lattice lengths are the unstrained crystal's, and the bare levels the strained film's.", "bare_work_function_eV": 3.29}, "fit": "1 cell of Ti₆O(10-10) on 3 of GaN(10-10), with [1-210] along [0001], in 49.5 Å² and 126 atoms; the film is strained by +1.7% and +1.2% in the plane and −0.7% along its normal", "values": {"electron_barrier_eV": 0.54, "hole_barrier_eV": 2.66, "work_of_separation_J_per_m2": 3.49, "shortest_distance_across_A": 1.93, "interface_dipole_eV": -0.59}, "standard_errors": {}, "definitions": {"electron_barrier_eV": "The substrate's conduction edge less the Fermi level.", "hole_barrier_eV": "The Fermi level less the substrate's valence edge.", "work_of_separation_J_per_m2": "The energy to part the interface into two relaxed slabs, with the film still strained.", "shortest_distance_across_A": "The shortest distance between an atom of the substrate and one of the film.", "interface_dipole_eV": "How far joining raises the film's levels against the substrate's, from where a common vacuum level puts them."}, "search": ["the learned potential PET-MAD, with D3's dispersion, relaxed 32 placings of 3 pairs of endings, and has a work of separation of 3.74 J/m² for this one", "GaN ends, before relaxing and in one cell of its face, in GaN, GaN at 0.9 Å, GaN at 2.8 Å", "Ti₆O ends, before relaxing and in one cell of its face, in Ti₄, Ti₄O at 1.5 Å, Ti₄O at 3.0 Å"], "other_endings": ["in the same DFT with Ti₆O ending in Ti₂, Ti₄O at 1.5 Å, Ti₄O at 3.0 Å (the cut goes through a plane of Ti₄, and leaves it partly filled, with Ti₂), which ranks 0.34 J/m² behind: electron barrier 0.75 eV, hole barrier 2.45 eV, dipole −0.78 eV and work of separation 3.30 J/m², with a bare work function of 3.31 eV for Ti₆O and Ti–N nearest across (its joined cell's furthest atom, of Ti, moved 0.79 Å)", "in the same DFT with Ti₆O ending in Ti₄O, Ti₄O at 1.5 Å, Ti₄ at 2.9 Å, which ranks 0.42 J/m² behind: electron barrier 0.56 eV, hole barrier 2.64 eV, dipole −0.63 eV and work of separation 3.08 J/m², with a bare work function of 3.27 eV for Ti₆O and Ti–N nearest across (its joined cell's furthest atom, of Ti, moved 0.59 Å)"], "bonding": "shortest distance across 1.93 Å (Ti–N, the film's atom first); contacts within 1.17 times their covalent radii and 0.7 Å of both atoms' shortest: Ti–N 12.1 per nm² at 1.93–2.63 Å, Ti–Ga 24.3 per nm² at 2.59–3.22 Å", "structure": {"cell_A": [[0.0, 5.183, 0.0], [-9.547, 0.0, 0.0], [0.0, 0.0, 44.8]], "symbols": "Ga N Ga N Ga N Ga N Ga N Ga N Ga N Ga N Ga N Ga N Ga N Ga N Ga N Ga N Ga N Ga N Ga N Ga N Ga N Ga N Ga N Ga N Ga N Ga N Ga N Ga N Ga N Ga N Ga N Ga N Ga N Ga N Ga N Ga N Ga N Ga N Ga N Ga N Ga N Ga N Ga N Ga N Ti Ti O Ti Ti Ti Ti O Ti Ti Ti Ti Ti Ti Ti Ti O Ti Ti Ti Ti O Ti Ti Ti Ti Ti Ti Ti Ti O Ti Ti Ti Ti O Ti Ti Ti Ti Ti Ti", "substrate_atoms": 84, "positions_from_the_learned_potential_A": [[-3.18, 5.01, 7.4], [-3.18, 3.22, 7.13], [-4.77, 2.61, 7.94], [-4.77, 0.66, 8.01], [-4.77, 5.16, 9.91], [-4.77, 3.22, 9.86], [-6.36, 2.61, 10.77], [-6.37, 0.65, 10.78], [-3.18, 5.18, 12.61], [-3.18, 3.23, 12.61], [-4.77, 2.59, 13.53], [-4.77, 0.64, 13.53], [-4.77, 5.18, 15.37], [-4.77, 3.23, 15.37], [-6.36, 2.59, 16.29], [-6.36, 0.64, 16.29], [-3.18, 5.18, 18.13], [-3.18, 3.23, 18.13], [-4.77, 2.59, 19.04], [-4.77, 0.64, 19.04], [-4.79, 0.02, 20.87], [-4.77, 3.24, 20.92], [-6.36, 2.61, 21.84], [-6.39, 0.65, 21.8], [-3.19, 0.08, 23.55], [-3.14, 3.3, 23.76], [-4.79, 2.8, 24.79], [-4.77, 0.76, 24.43], [-0.0, 5.01, 7.4], [-9.55, 3.22, 7.13], [-1.59, 2.61, 7.94], [-1.59, 0.66, 8.01], [-1.59, 5.16, 9.91], [-1.59, 3.22, 9.86], [-3.18, 2.61, 10.77], [-3.18, 0.65, 10.78], [-0.0, 5.18, 12.61], [-0.0, 3.23, 12.61], [-1.59, 2.59, 13.53], [-1.59, 0.64, 13.53], [-1.59, 5.18, 15.37], [-1.59, 3.23, 15.37], [-3.18, 2.59, 16.29], [-3.18, 0.64, 16.29], [-0.0, 5.18, 18.13], [-0.0, 3.23, 18.13], [-1.59, 2.59, 19.04], [-1.59, 0.64, 19.04], [-1.59, 5.17, 20.84], [-1.6, 3.22, 20.89], [-3.18, 2.63, 21.84], [-3.17, 0.68, 21.77], [-0.01, 5.01, 23.49], [-9.52, 3.1, 23.57], [-1.51, 2.51, 24.62], [-1.54, 0.5, 24.59], [-6.37, 5.01, 7.4], [-6.36, 3.22, 7.13], [-7.95, 2.61, 7.94], [-7.96, 0.66, 8.01], [-7.96, 5.16, 9.91], [-7.96, 3.22, 9.86], [-9.55, 2.61, 10.77], [-0.0, 0.65, 10.78], [-6.36, 5.18, 12.61], [-6.36, 3.23, 12.61], [-7.96, 2.59, 13.53], [-7.96, 0.64, 13.53], [-7.96, 5.18, 15.37], [-7.96, 3.23, 15.37], [-9.55, 2.59, 16.29], [-9.55, 0.64, 16.29], [-6.36, 5.18, 18.13], [-6.36, 3.23, 18.13], [-7.96, 2.59, 19.04], [-7.96, 0.64, 19.04], [-7.95, 5.16, 20.84], [-7.94, 3.22, 20.89], [-9.54, 2.53, 21.74], [-9.55, 0.59, 21.76], [-6.39, 0.03, 23.61], [-6.39, 3.26, 23.7], [-7.98, 2.56, 24.68], [-8.06, 0.51, 24.62], [-7.22, 4.09, 37.6], [-4.87, 0.99, 37.61], [-6.04, 2.54, 37.67], [-0.14, 1.0, 37.62], [-2.41, 4.07, 37.61], [-7.32, 1.6, 36.33], [-4.77, 3.46, 36.32], [-1.27, 5.13, 36.31], [-0.01, 3.4, 36.2], [-2.52, 1.67, 36.2], [-0.04, 0.75, 34.81], [-2.51, 4.32, 34.81], [-7.27, 4.23, 34.77], [-4.83, 0.84, 34.78], [-7.29, 1.64, 33.34], [-4.8, 3.43, 33.34], [-6.05, 5.13, 33.34], [-0.02, 3.37, 33.33], [-2.52, 1.71, 33.33], [-7.29, 4.27, 31.9], [-4.8, 0.8, 31.9], [-1.27, 2.54, 31.89], [-0.03, 0.85, 31.88], [-2.5, 4.23, 31.88], [-0.05, 3.35, 30.37], [-2.52, 1.7, 30.44], [-7.3, 1.72, 30.46], [-4.78, 3.35, 30.46], [-7.24, 4.26, 29.03], [-4.85, 0.81, 29.07], [-6.04, 2.54, 29.04], [-9.54, 0.75, 28.92], [-2.52, 4.35, 28.94], [-7.31, 1.87, 27.57], [-4.78, 3.25, 27.58], [-1.32, 5.18, 27.44], [-0.07, 3.43, 27.37], [-2.48, 1.74, 27.61], [-0.05, 0.74, 26.05], [-2.61, 4.35, 26.08], [-7.33, 4.63, 26.34], [-4.81, 0.58, 26.35]], "relaxed_positions_A": [[-3.18, 5.01, 7.4], [-3.18, 3.22, 7.13], [-4.77, 2.61, 7.94], [-4.77, 0.66, 8.01], [-4.77, 5.16, 9.91], [-4.77, 3.22, 9.86], [-6.36, 2.61, 10.77], [-6.37, 0.65, 10.78], [-3.18, 5.18, 12.61], [-3.18, 3.23, 12.61], [-4.77, 2.59, 13.53], [-4.77, 0.64, 13.53], [-4.77, 5.18, 15.37], [-4.77, 3.23, 15.37], [-6.36, 2.59, 16.29], [-6.36, 0.64, 16.29], [-3.18, 5.18, 18.13], [-3.18, 3.23, 18.13], [-4.77, 2.59, 19.04], [-4.77, 0.64, 19.04], [-4.78, 0.02, 20.89], [-4.77, 3.24, 20.91], [-6.36, 2.61, 21.86], [-6.38, 0.65, 21.8], [-3.16, 0.09, 23.56], [-3.13, 3.31, 23.74], [-4.79, 2.82, 24.83], [-4.76, 0.77, 24.42], [-0.0, 5.01, 7.4], [-9.55, 3.22, 7.13], [-1.59, 2.61, 7.94], [-1.59, 0.66, 8.01], [-1.59, 5.16, 9.91], [-1.59, 3.22, 9.86], [-3.18, 2.61, 10.77], [-3.18, 0.65, 10.78], [0.0, 5.18, 12.61], [0.0, 3.23, 12.61], [-1.59, 2.59, 13.53], [-1.59, 0.64, 13.53], [-1.59, 5.18, 15.37], [-1.59, 3.23, 15.37], [-3.18, 2.59, 16.29], [-3.18, 0.64, 16.29], [0.0, 5.18, 18.13], [0.0, 3.23, 18.13], [-1.59, 2.59, 19.04], [-1.59, 0.64, 19.04], [-1.59, 5.16, 20.85], [-1.6, 3.22, 20.88], [-3.18, 2.64, 21.86], [-3.16, 0.68, 21.76], [0.0, 5.01, 23.49], [-9.52, 3.1, 23.57], [-1.5, 2.54, 24.68], [-1.52, 0.53, 24.54], [-6.37, 5.01, 7.4], [-6.36, 3.22, 7.13], [-7.95, 2.61, 7.94], [-7.96, 0.66, 8.01], [-7.96, 5.16, 9.91], [-7.96, 3.22, 9.86], [-9.55, 2.61, 10.77], [-0.0, 0.65, 10.78], [-6.36, 5.18, 12.61], [-6.36, 3.23, 12.61], [-7.96, 2.59, 13.53], [-7.96, 0.64, 13.53], [-7.96, 5.18, 15.37], [-7.96, 3.23, 15.37], [-9.55, 2.59, 16.29], [-9.55, 0.64, 16.29], [-6.36, 5.18, 18.13], [-6.36, 3.23, 18.13], [-7.96, 2.59, 19.04], [-7.96, 0.64, 19.04], [-7.94, 5.16, 20.86], [-7.94, 3.21, 20.87], [-9.53, 2.53, 21.76], [-9.54, 0.59, 21.74], [-6.38, 0.03, 23.62], [-6.39, 3.26, 23.7], [-7.99, 2.55, 24.72], [-8.05, 0.51, 24.6], [-7.23, 4.07, 37.59], [-4.89, 0.97, 37.6], [-6.06, 2.51, 37.66], [-0.16, 0.98, 37.61], [-2.43, 4.05, 37.6], [-7.34, 1.58, 36.32], [-4.79, 3.44, 36.31], [-1.29, 5.11, 36.3], [-0.03, 3.38, 36.19], [-2.54, 1.65, 36.19], [-0.06, 0.73, 34.8], [-2.53, 4.3, 34.8], [-7.29, 4.21, 34.76], [-4.85, 0.82, 34.77], [-7.31, 1.62, 33.34], [-4.82, 3.41, 33.33], [-6.06, 5.11, 33.33], [-0.04, 3.34, 33.32], [-2.54, 1.69, 33.32], [-7.31, 4.25, 31.89], [-4.82, 0.78, 31.89], [-1.29, 2.51, 31.88], [-0.05, 0.83, 31.87], [-2.52, 4.21, 31.87], [-0.07, 3.32, 30.36], [-2.55, 1.67, 30.44], [-7.34, 1.71, 30.47], [-4.78, 3.35, 30.44], [-7.28, 4.24, 29.04], [-4.87, 0.82, 29.05], [-6.07, 2.53, 29.06], [-9.56, 0.73, 28.92], [-2.56, 4.35, 28.93], [-7.36, 1.91, 27.59], [-4.86, 3.25, 27.56], [-1.35, 5.19, 27.43], [-0.11, 3.45, 27.32], [-2.54, 1.73, 27.61], [-0.06, 0.7, 26.03], [-2.67, 4.35, 26.11], [-7.29, 4.58, 26.34], [-4.83, 0.6, 26.34]], "largest_force_eV_per_A": 0.065}, "run_times": ["structure search with the learned potential PET-MAD and D3 (126 atoms): 226 s on 16 vCPUs (Intel Xeon).", "r²SCAN+rVV10 potentials and edges of a bulk crystal in our DFT code (4 atoms): 6 s on 16 vCPUs (Intel Xeon).", "HSE06 band edges of a bulk crystal in our DFT code (4 atoms): 9 s on 16 vCPUs (Intel Xeon).", "r²SCAN+rVV10 relaxation of a slab in our DFT code, 7 runs (42 to 126 atoms): 52 to 588 s each on 16 vCPUs (AMD EPYC, Intel Xeon).", "r²SCAN+rVV10 single point of a slab in our DFT code, 7 runs (42 to 126 atoms): 42 to 258 s each on 16 vCPUs (AMD EPYC)."]}